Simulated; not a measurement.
{"series": "Paramagnetic pairs with La on a site of Hf in monoclinic HfO₂, at the charge -2", "what_changes": "its partner (a small v is a vacancy)", "about": "These values are gathered from the members' own records, and the series may have further members that aren't given here. A pair of members is compared in the methods that have both. The methods disagree on it if two put it in opposite orders, each by more than any stated margin, and it's otherwise too close to tell if one is within that margin. Signs are counted likewise. A percentage is null where the mean size is within the margin. Agreement between methods doesn't show that they're right.", "quantities": [{"quantity": "the principal hyperfine coupling of ¹⁷⁷Hf, for the shell and along the axis where it's largest in HSE06, in MHz", "methods_and_checks": ["These are calculated by DFT in VASP, in HSE06, a dielectric-dependent PBE0, r²SCAN and PBEsol, all at HSE06's static structure, with no spin–orbit coupling. Even in the hybrids, a small isotropic part can be off by tens of per cent or more for that reason, as each record's tests on radicals show. Each cell has one k-point. For the same spin density a coupling goes as 1/S. Against measured couplings, HSE06's median error in size was 7% for nuclei other than transition-metal guests' own, which passed our check, and 39% for those, which missed it: d³ and d⁵ ions were too small, and the d⁷ and d⁸ ions of Co, Ni and Cu too large."], "members": [{"member": "C_O, S = 1/2", "note": "on site 1 of O's 2 kinds (4 Hf at a mean 2.20 Å in the crystal)", "HSE06": -23.5, "DD-PBE0": -23.1, "r²SCAN": -29.1, "PBEsol": -18.7}, {"member": "W_Hf, S = 3/2", "note": "the PAW file's error in its metal's a is large", "HSE06": 7.78, "DD-PBE0": 7.97, "r²SCAN": 7.5, "PBEsol": 10.1}, {"member": "v_O, S = 1/2", "note": "on site 2 of O's 2 kinds (3 Hf at a mean 2.08 Å in the crystal)", "HSE06": 100.0, "DD-PBE0": 98.1, "r²SCAN": 122.0}]}, {"quantity": "the principal hyperfine coupling of ¹⁷O, for the shell and along the axis where it's largest in HSE06, in MHz", "methods_and_checks": ["These are calculated by DFT in VASP, in HSE06, a dielectric-dependent PBE0, r²SCAN and PBEsol, all at HSE06's static structure, with no spin–orbit coupling. Even in the hybrids, a small isotropic part can be off by tens of per cent or more for that reason, as each record's tests on radicals show. Each cell has one k-point. For the same spin density a coupling goes as 1/S. Against measured couplings, HSE06's median error in size was 7% for nuclei other than transition-metal guests' own, which passed our check, and 39% for those, which missed it: d³ and d⁵ ions were too small, and the d⁷ and d⁸ ions of Co, Ni and Cu too large."], "members": [{"member": "C_O, S = 1/2", "note": "on site 1 of O's 2 kinds (4 Hf at a mean 2.20 Å in the crystal)", "HSE06": -28.3, "DD-PBE0": -28.2, "r²SCAN": -31.1, "PBEsol": -27.9}, {"member": "W_Hf, S = 3/2", "note": "the PAW file's error in its metal's a is large", "HSE06": -10.1, "DD-PBE0": -10.2, "r²SCAN": -10.9, "PBEsol": -9.97}, {"member": "v_O, S = 1/2", "note": "on site 2 of O's 2 kinds (3 Hf at a mean 2.08 Å in the crystal)", "HSE06": -28.6, "DD-PBE0": -28.6, "r²SCAN": -32.3, "PBEsol": -25.3}], "agreement": {"margin": 1.0, "all methods": {"on_each_member's_sign": {"agree": 3, "disagree": 0}, "on_each_pair's_order": {"agree": 2, "disagree": 1}}, "DD-PBE0 against HSE06": {"on_each_member's_sign": {"agree": 3, "disagree": 0}, "on_each_pair's_order": {"agree": 2, "disagree": 0, "too_close_to_tell": 1}, "mean_difference": 0.0, "mean_absolute_difference_as_percent_of_the_mean_size": 0.3, "mean_absolute_difference_in_changes_between_members_as_percent_of_their_mean_size": 1.1}, "r²SCAN against HSE06": {"on_each_member's_sign": {"agree": 3, "disagree": 0}, "on_each_pair's_order": {"agree": 2, "disagree": 0, "too_close_to_tell": 1}, "mean_difference": -2.43, "mean_absolute_difference_as_percent_of_the_mean_size": 10.9, "mean_absolute_difference_in_changes_between_members_as_percent_of_their_mean_size": 15.7}, "PBEsol against HSE06": {"on_each_member's_sign": {"agree": 3, "disagree": 0}, "on_each_pair's_order": {"agree": 2, "disagree": 0, "too_close_to_tell": 1}, "mean_difference": 1.28, "mean_absolute_difference_as_percent_of_the_mean_size": 5.7, "mean_absolute_difference_in_changes_between_members_as_percent_of_their_mean_size": 17.1}}}]}